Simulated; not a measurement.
{"material": "I4₁/a BaMoO₄(112) on Pnma BiF₃(101)", "family": "junctions of semiconductors and insulators", "design": {"substrate": "BiF3", "film": "BaMoO4", "fit": 1}, "method": "One abrupt interface between two stoichiometric slabs in vacuum, at 0 K, with the film strained to the substrate. Indices are on the axes of each space group's standard setting. Each crystal was relaxed beforehand in r²SCAN+rVV10 in VASP. The learned potential PET-MAD ranked its faces and endings, and with D3 chose the arrangement, and but for magnetic metals and some other magnets set the film's thinning and inner displacements and each slab's far face, which DFT holds as they are. r²SCAN+rVV10 in our DFT code (PAW, 480 eV, dipole correction) relaxed up to 6 Å on each side of the interface, and the same atoms of each slab alone, for up to three pairs of endings. The values are those of the pair with the highest work of separation less the cost of its two cuts, which is the potential's less what the bare slabs gain in DFT. Band edges are those of the unstrained bulk crystals in HSE06, plus any spin–orbit shift, lined up by the atoms' potentials in each slab's middle, and followed to the interface along any field there. The spin–orbit shifts of BiF₃ are HSE06's own, on that build. They're how far the whole zone's edges move, against the mean potential, when the coupling is turned on. The spin–orbit shifts of BaMoO₄ are from r²SCAN in VASP.", "check_against_measurements": {"summary": "The valence offsets were compared with published measurements on 103 pairs, whatever face was measured, and the conduction offsets on 40, many of them derived from measured gaps. They were 0.91 and 0.93 eV off (root mean square). Half of the valence offsets were within 0.38 eV, but 19 missed by over 1 eV, and the worst by 3.9 eV. Sorted afterwards, those with a face that is said to be made neutral by a partly filled plane, or with a warning of a field, did no better than predicting no change, and those with a gap of over 6 eV were about 1.2 eV off. The work and the dipole are unchecked. About a fifth of the library was added after this comparison: most of its magnets, ordered alloys and semimetals, every crystal of over 24 atoms, and those with Pr, Nd or a noble gas.", "properties": {"valence offset": {"bar": "missed, with a mean error in a change of 0.92 eV, against a bar of 0.35 and 1.76 for predicting no change", "least_change_taken_as_resolved": "0.95 eV"}, "conduction offset": {"bar": "missed, with a mean error in a change of 0.70 eV, against a bar of 0.35 and 1.42 for predicting no change", "least_change_taken_as_resolved": "0.95 eV"}}}, "known_limit": "Our DFT code often warns that a k-mesh, which is shifted off Γ, lacks the crystal's symmetry. For 107 bulk crystals with that warning, the HSE06 gaps were within 0.1 eV of VASP's. Its effect on the slabs is untested.", "warnings": ["Nothing tests how far the two crystals would react in time, or whether this interface could be grown. Other faces, endings or oxygen contents can give very different values."], "caution": "Some of these results are doubtful; see the notes after them.", "substrate": {"formula": "BiF3", "space_group": "Pnma", "lattice_lengths_A": [6.781, 7.146, 4.369], "face": "(101)", "cells_in_the_ending": 1, "outer_planes_before_relaxing": "F, F at 0.5 Å, BiF₂ at 1.2 Å, BiF₂ at 1.8 Å (the cut goes through a plane of F₂, and leaves it partly filled, with F)", "on_the_relaxed_bare_face": "each element's outermost atom lies at a depth of 0.0 Å for F and 1.3 Å for Bi", "hse06_gap_eV": 5.42, "r2scan_rvv10_gap_without_spin_orbit_coupling_eV": 5.67, "spin_orbit_coupling_included": true, "bare_ionisation_energy_eV": 9.47, "bare_electron_affinity_eV": 4.05}, "film": {"formula": "BaMoO4", "space_group": "I4_1/a", "lattice_lengths_A": [5.588, 5.588, 12.626], "face": "(112)", "cells_in_the_ending": 1, "outer_planes_before_relaxing": "O, O₂ at 0.9 Å, Ba₂Mo₂O at 1.7 Å, O at 1.9 Å (the cut goes through a plane of O₂, and leaves it partly filled, with O)", "on_the_relaxed_bare_face": "each element's outermost atom lies at a depth of 0.0 Å for O, 1.7 Å for Mo and 1.7 Å for Ba", "note": "The lattice lengths are the unstrained crystal's, and the bare levels the strained film's.", "hse06_gap_eV": 5.52, "r2scan_rvv10_gap_without_spin_orbit_coupling_eV": 4.45, "spin_orbit_coupling_included": true, "bare_ionisation_energy_eV": 8.08, "bare_electron_affinity_eV": 2.55}, "fit": "1 cell of BaMoO₄(112) on 1 of BiF₃(101), with [11-1] along [010], in 57.6 Å² and 152 atoms; the film is strained by +2.1% and −4.0% in the plane and +1.1% along its normal", "values": {"valence_offset_eV": 0.63, "conduction_offset_eV": 0.74, "work_of_separation_J_per_m2": 1.01, "shortest_distance_across_A": 2.23, "interface_dipole_eV": -0.76, "alignment": "staggered (type II), with the lower conduction edge in BiF₃ and the higher valence edge in BaMoO₄"}, "standard_errors": {}, "definitions": {"valence_offset_eV": "The film's valence edge less the substrate's.", "conduction_offset_eV": "The film's conduction edge less the substrate's.", "work_of_separation_J_per_m2": "The energy to part the interface into two relaxed slabs, with the film still strained.", "shortest_distance_across_A": "The shortest distance between an atom of the substrate and one of the film.", "interface_dipole_eV": "How far joining raises the film's levels against the substrate's, from where a common vacuum level puts them."}, "search": ["the learned potential PET-MAD, with D3's dispersion, relaxed 32 placings, and has a work of separation of 0.98 J/m² for this one", "BiF₃ ends, before relaxing and in one cell of its face, in F, F at 0.5 Å, BiF₂ at 1.2 Å, BiF₂ at 1.8 Å (the cut goes through a plane of F₂, and leaves it partly filled, with F)", "BaMoO₄ ends, before relaxing and in one cell of its face, in O, O₂ at 0.9 Å, Ba₂Mo₂O at 1.7 Å, O at 1.9 Å (the cut goes through a plane of O₂, and leaves it partly filled, with O)"], "other_endings": [], "bonding": "shortest distance across 2.23 Å (O–Bi, the film's atom first); contacts within 1.17 times their covalent radii and 0.7 Å of both atoms' shortest: O–Bi 3.5 per nm² at 2.23–2.48 Å, Ba–F 6.9 per nm² at 2.63–2.68 Å", "structure": {"cell_A": [[7.146, 0.0, 0.0], [0.0, 8.066, 0.0], [0.0, 0.0, 53.76]], "symbols": "F F F F Bi F F Bi Bi F F Bi F F F F F F F F Bi F F Bi Bi F F Bi F F F F F F F F Bi F F Bi Bi F F Bi F F F F F F F F Bi F F Bi Bi F F Bi F F F F F F F F Bi F F Bi Bi F F Bi F F F F O O O O Ba Ba Mo Mo O O O O O O O O Ba Ba Mo Mo O O O O O O O O Ba Ba Mo Mo O O O O O O O O Ba Ba Mo Mo O O O O O O O O Ba Ba Mo Mo O O O O O O O O Ba Ba Mo Mo O O O O", "substrate_atoms": 80, "positions_from_the_learned_potential_A": [[1.78, 2.91, 7.38], [1.78, 6.69, 7.9], [4.01, 4.95, 8.21], [6.7, 4.94, 8.22], [1.78, 1.0, 8.68], [4.06, 0.29, 8.9], [6.66, 0.3, 8.9], [1.78, 4.73, 8.85], [5.35, 6.17, 9.47], [3.12, 2.58, 9.61], [0.46, 2.58, 9.62], [5.36, 1.86, 10.1], [3.12, 6.15, 10.34], [0.46, 6.14, 10.34], [5.36, 4.35, 10.78], [1.78, 0.53, 10.86], [5.36, 0.02, 11.33], [1.78, 4.21, 11.62], [4.08, 2.35, 12.04], [6.64, 2.35, 12.04], [1.78, 6.43, 12.24], [4.07, 5.93, 12.78], [6.64, 5.93, 12.77], [1.78, 2.16, 12.77], [5.36, 3.97, 13.24], [3.09, 0.2, 13.25], [0.49, 0.2, 13.25], [5.36, 7.68, 13.74], [3.09, 3.77, 13.97], [0.49, 3.77, 13.97], [5.36, 1.96, 14.54], [1.79, 6.16, 14.65], [5.36, 5.67, 15.05], [1.79, 1.8, 15.15], [4.06, 8.06, 15.72], [6.66, 8.06, 15.72], [1.79, 4.15, 15.96], [4.06, 3.57, 16.44], [6.66, 3.57, 16.44], [1.79, 7.86, 16.45], [5.36, 1.6, 16.91], [3.09, 5.9, 16.93], [0.49, 5.9, 16.93], [5.36, 5.32, 17.41], [3.09, 1.4, 17.64], [0.49, 1.4, 17.64], [5.36, 7.66, 18.21], [1.79, 3.79, 18.32], [5.36, 3.31, 18.72], [1.79, 7.5, 18.82], [4.06, 5.7, 19.4], [6.66, 5.7, 19.4], [1.79, 1.78, 19.63], [4.06, 1.2, 20.11], [6.66, 1.2, 20.11], [1.79, 5.5, 20.12], [5.35, 7.3, 20.6], [3.07, 3.53, 20.63], [0.51, 3.55, 20.59], [5.35, 3.0, 21.08], [3.12, 7.08, 21.47], [0.55, 7.12, 21.33], [5.31, 5.28, 21.78], [1.75, 1.34, 22.05], [5.32, 0.91, 22.38], [1.78, 5.12, 22.6], [4.06, 3.31, 23.05], [6.7, 3.37, 22.99], [1.69, 7.54, 23.32], [3.92, 6.77, 24.24], [6.61, 6.85, 23.63], [1.78, 3.21, 23.82], [5.4, 4.79, 24.42], [3.0, 1.17, 24.43], [0.42, 1.13, 24.4], [5.29, 0.54, 24.74], [3.14, 4.33, 25.17], [0.49, 4.44, 25.23], [5.58, 2.75, 25.31], [5.19, 4.89, 26.66], [0.0, 4.77, 46.38], [3.93, 4.47, 45.56], [1.77, 2.61, 45.35], [4.36, 1.55, 45.08], [6.9, 1.19, 44.61], [3.44, 7.0, 44.71], [6.93, 5.12, 44.73], [3.36, 3.02, 44.75], [5.97, 6.65, 44.63], [1.37, 5.55, 44.03], [6.29, 3.69, 43.86], [1.92, 0.52, 43.1], [3.3, 3.34, 43.0], [6.02, 0.46, 42.19], [3.83, 6.68, 42.05], [6.42, 5.68, 41.56], [1.84, 5.0, 41.39], [5.41, 3.06, 41.35], [1.86, 0.95, 41.38], [5.4, 7.1, 41.34], [0.86, 2.4, 41.21], [3.45, 1.35, 40.69], [1.23, 7.64, 40.46], [3.96, 4.6, 39.72], [5.31, 7.43, 39.6], [0.89, 4.4, 38.87], [5.82, 2.62, 38.64], [1.3, 1.61, 38.15], [3.85, 0.97, 37.97], [0.29, 7.04, 37.97], [3.87, 4.98, 37.99], [0.26, 3.02, 37.95], [2.84, 6.4, 37.8], [5.46, 5.39, 37.3], [3.24, 3.61, 37.07], [5.97, 0.57, 36.34], [0.17, 3.4, 36.22], [2.9, 0.37, 35.48], [0.68, 6.65, 35.25], [3.31, 5.64, 34.77], [5.86, 5.0, 34.58], [2.3, 3.01, 34.58], [5.89, 0.95, 34.6], [2.27, 7.05, 34.57], [4.85, 2.37, 34.41], [0.33, 1.35, 33.91], [5.25, 7.64, 33.69], [0.84, 4.6, 32.95], [2.18, 7.43, 32.83], [4.91, 4.4, 32.09], [2.73, 2.59, 31.85], [5.31, 1.56, 31.37], [0.74, 0.93, 31.19], [4.29, 7.04, 31.21], [0.74, 4.96, 31.21], [4.31, 3.01, 31.17], [6.87, 6.4, 31.05], [2.33, 5.34, 30.54], [0.12, 3.52, 30.37], [2.83, 0.58, 29.44], [4.24, 3.39, 29.44], [6.98, 0.31, 28.71], [4.76, 6.62, 28.63], [0.25, 5.53, 28.27], [2.77, 4.99, 27.74], [6.42, 2.9, 27.86], [2.81, 0.86, 27.69], [6.35, 6.92, 27.93], [1.87, 2.33, 27.34], [4.47, 1.09, 27.04], [2.15, 7.52, 26.89], [6.31, 7.23, 26.18]], "relaxed_positions_A": [[1.78, 2.91, 7.38], [1.78, 6.69, 7.9], [4.01, 4.95, 8.21], [6.7, 4.94, 8.22], [1.78, 1.0, 8.68], [4.06, 0.29, 8.9], [6.66, 0.3, 8.9], [1.78, 4.73, 8.85], [5.35, 6.17, 9.47], [3.12, 2.58, 9.61], [0.46, 2.58, 9.62], [5.36, 1.86, 10.1], [3.12, 6.15, 10.34], [0.46, 6.14, 10.34], [5.36, 4.35, 10.78], [1.78, 0.53, 10.86], [5.36, 0.02, 11.33], [1.78, 4.21, 11.62], [4.08, 2.35, 12.04], [6.64, 2.35, 12.04], [1.78, 6.43, 12.24], [4.07, 5.93, 12.78], [6.64, 5.93, 12.77], [1.78, 2.16, 12.77], [5.36, 3.97, 13.24], [3.09, 0.2, 13.25], [0.49, 0.2, 13.25], [5.36, 7.68, 13.74], [3.09, 3.77, 13.97], [0.49, 3.77, 13.97], [5.36, 1.96, 14.54], [1.79, 6.16, 14.65], [5.36, 5.67, 15.05], [1.79, 1.8, 15.15], [4.06, 8.06, 15.72], [6.66, 8.06, 15.72], [1.79, 4.15, 15.96], [4.06, 3.57, 16.44], [6.66, 3.57, 16.44], [1.79, 7.86, 16.45], [5.36, 1.6, 16.91], [3.09, 5.9, 16.93], [0.49, 5.9, 16.93], [5.36, 5.32, 17.41], [3.09, 1.4, 17.64], [0.49, 1.4, 17.64], [5.36, 7.66, 18.21], [1.79, 3.79, 18.32], [5.36, 3.31, 18.72], [1.79, 7.5, 18.82], [4.06, 5.7, 19.4], [6.66, 5.7, 19.4], [1.79, 1.78, 19.63], [4.06, 1.2, 20.11], [6.66, 1.2, 20.11], [1.79, 5.5, 20.12], [5.35, 7.3, 20.61], [3.07, 3.53, 20.6], [0.51, 3.54, 20.58], [5.36, 3.0, 21.09], [3.12, 7.08, 21.46], [0.56, 7.12, 21.32], [5.32, 5.27, 21.78], [1.76, 1.33, 22.05], [5.32, 0.9, 22.36], [1.78, 5.11, 22.59], [4.06, 3.3, 23.03], [6.7, 3.36, 22.99], [1.68, 7.54, 23.32], [3.92, 6.77, 24.25], [6.63, 6.83, 23.62], [1.79, 3.2, 23.81], [5.41, 4.8, 24.41], [2.99, 1.17, 24.42], [0.42, 1.11, 24.37], [5.28, 0.54, 24.73], [3.14, 4.31, 25.16], [0.48, 4.44, 25.21], [5.59, 2.76, 25.29], [5.19, 4.89, 26.65], [-0.0, 4.76, 46.34], [3.92, 4.46, 45.51], [1.76, 2.6, 45.3], [4.36, 1.54, 45.03], [6.89, 1.18, 44.56], [3.43, 6.99, 44.67], [6.92, 5.11, 44.69], [3.36, 3.01, 44.71], [5.96, 6.64, 44.58], [1.37, 5.54, 43.99], [6.28, 3.68, 43.82], [1.92, 0.51, 43.05], [3.29, 3.33, 42.95], [6.01, 0.45, 42.15], [3.83, 6.67, 42.0], [6.42, 5.67, 41.51], [1.83, 4.99, 41.34], [5.41, 3.05, 41.3], [1.86, 0.94, 41.33], [5.4, 7.09, 41.29], [0.85, 2.39, 41.17], [3.44, 1.34, 40.64], [1.22, 7.63, 40.41], [3.95, 4.59, 39.68], [5.3, 7.42, 39.56], [0.88, 4.39, 38.82], [5.81, 2.61, 38.59], [1.29, 1.6, 38.11], [3.84, 0.96, 37.92], [0.28, 7.03, 37.92], [3.87, 4.97, 37.94], [0.25, 3.01, 37.91], [2.83, 6.39, 37.75], [5.45, 5.38, 37.25], [3.23, 3.6, 37.03], [5.96, 0.56, 36.29], [0.17, 3.39, 36.17], [2.89, 0.36, 35.43], [0.68, 6.64, 35.21], [3.3, 5.63, 34.72], [5.85, 4.99, 34.54], [2.29, 3.0, 34.54], [5.88, 0.94, 34.56], [2.26, 7.04, 34.52], [4.85, 2.36, 34.36], [0.32, 1.34, 33.87], [5.24, 7.63, 33.64], [0.83, 4.59, 32.9], [2.18, 7.42, 32.78], [4.91, 4.39, 32.05], [2.72, 2.58, 31.79], [5.3, 1.55, 31.32], [0.73, 0.92, 31.17], [4.28, 7.03, 31.19], [0.73, 4.95, 31.17], [4.3, 3.0, 31.12], [6.86, 6.39, 31.0], [2.32, 5.34, 30.5], [0.11, 3.51, 30.33], [2.81, 0.57, 29.4], [4.23, 3.38, 29.39], [6.97, 0.29, 28.67], [4.75, 6.6, 28.61], [0.24, 5.52, 28.24], [2.76, 4.98, 27.72], [6.41, 2.89, 27.84], [2.8, 0.85, 27.65], [6.34, 6.9, 27.9], [1.85, 2.32, 27.3], [4.47, 1.08, 27.02], [2.13, 7.52, 26.84], [6.28, 7.21, 26.14]], "largest_force_eV_per_A": 0.125}, "notes_on_the_results": {"warnings": ["BiF₃'s bare levels, and so the dipole, are those of its partly filled plane, and may be far from a real surface's. So may the line-up, where the crystals hardly bond.", "BaMoO₄'s bare levels, and so the dipole, are those of its partly filled plane, and may be far from a real surface's. So may the line-up, where the crystals hardly bond.", "The joined cell has rearranged, moving an atom of F in BiF₃ by 1.9 Å, and another search could end elsewhere.", "The crystals have begun to react or mix, and the values include that. These atoms have lost at least half of their shortest bonds to their own crystal, and are bonded to the other: 1 F of BiF₃ (from Bi to Ba).", "The comparison with measurements had no search of the whole zone, and took every spin–orbit shift from r²SCAN, so it doesn't test how the edges of BiF₃ are found here."]}, "run_times": ["structure search with the learned potential PET-MAD and D3 (152 atoms): 595 s on 16 vCPUs (Intel Xeon).", "r²SCAN+rVV10 potentials and edges of a bulk crystal in our DFT code, 2 runs (12 to 16 atoms): 6 s each on 16 vCPUs (AMD EPYC).", "HSE06 band edges of a bulk crystal in our DFT code, 2 runs (12 to 16 atoms): 9 to 12 s each on 16 vCPUs (AMD EPYC, Intel Xeon).", "r²SCAN+rVV10 relaxation of a slab in our DFT code, 3 runs (72 to 152 atoms): 65 to 1,210 s each on 16 vCPUs (AMD EPYC, Intel Xeon).", "r²SCAN+rVV10 single point of a slab in our DFT code, 3 runs (72 to 152 atoms): 39 to 282 s each on 16 vCPUs (AMD EPYC).", "HSE06 band edges of BiF₃, at listed points and over the zone, in our DFT code (16 atoms): 13 s on 16 vCPUs (AMD EPYC).", "HSE06 band edges of BiF₃ over the zone, without and with spin–orbit coupling, each started from r²SCAN, in our DFT code (16 atoms): 72 s on 16 vCPUs (Intel Xeon).", "HSE06 band edges of BaMoO₄, at listed points and over the zone, in our DFT code (12 atoms): 17 s on 16 vCPUs (AMD EPYC)."]}